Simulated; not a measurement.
{"property": "local vibrational modes of a defect", "host": "wurtzite GaN", "formula": "GaN", "defect": "B on a site of Ga paired with Sn on a site of Ga", "symbol": "B_Ga–Sn_Ga", "charge": "+1", "space_group_of_the_host": "P6_3mc", "series": ["Local modes of B on a site of Ga paired with another defect, in wurtzite GaN", "Local modes of B_Ga–Sn_Ga in wurtzite GaN, by charge", "Local modes of B_Ga–Sn_Ga(+1) across hosts"], "method": "Every value is calculated by DFT, and not measured, in the plane-wave PAW program VASP 6.6.1, and is in the meta-GGA r²SCAN unless it's under another method's name. The cell has 72 sites, on the lattice of r²SCAN in our DFT code, with one mean-value k-point, a cutoff of 500 eV and the PAW files B_GW, Ga_d_GW, N_GW_new and Sn_d. Its charge has a uniform background, and its forces no correction for that. Each run began with a rough one in PBEsol, from neutral atoms, whose mismatch in charge can set off a BRMIX warning there. The form and spin that it starts from were the lowest at this charge in HSE06, in a search of many sites, shapes and spins in our DFT code, on an earlier build, in which this charge is stable for some Fermi levels. That leaves out states whose carrier spreads into the host's bands. Such a search misses a lower form in about 4% of cases. r²SCAN relaxed that start, and moved the light atom (B#1) by ±0.02 Å along three axes. The other force constants began as the perfect supercell's in r²SCAN, with guessed springs for new bonds. Those that a local mode needs were then calculated, by further moves along it, until at least 95% of it lay along calculated moves. That analysis is by our own code. To compare methods, the screened hybrid HSE06 and the GGAs PBEsol and RPBE were each set to relax the defect in that cell, and to move it there along the highest of those modes, up to three (only the highest of a degenerate set), allowing for a small change in their shape. All keep that one lattice. Each method's own would change its values. There is no dispersion term, spin–orbit coupling, temperature or zero-point expansion of the lattice.", "lab_check": "For modes of heavier atoms, r²SCAN passed a check against 45 measured lines in semiconductors, with none in an oxide. It found no mode for one. Its harmonic values of the rest were 2.0% off on average and 9% at worst, and its changes between defects in one host were 8% off, with the right sign in 269 of the 270 that were over 3%. HSE06 was about 2% off, and PBEsol and RPBE 3 to 4% too low. Over both H and heavier atoms, 45 isotope shifts were 4.6% off. Most of the measured lines were read in abstracts, reviews and tables, and no mode in a gap of the host's bands was among them.", "known_error": "In 95 defects in oxides, nitrides and other crystals with wide gaps, a cell of about twice this size changed local modes by 0.5% on average and 2.6% at most, but for one that relaxed otherwise. A 2×2×2 k-mesh changed those of about 120 defects by 0.2% on average and 3% at most. Harder PAW files at 950 eV changed 115 defects' modes by 0.5% on average and 7% at most. Moving every atom changed three defects' by at most 0.2%. A mode near a band's edge can count as local in one cell and not in another, and one can be missed if it's weakly localised, above all in a gap, or if it lies mostly on a displaced neighbour. Under 1,000 cm⁻¹ HSE06's values, which come from its forces, are now and then rough. ", "definitions": "A local mode here lies outside the perfect crystal's phonon bands (over 1% above their top, or in a gap and 2.5% clear of them), and has at least 30% of its kinetic energy on the light atoms and their neighbours. The defect's other atoms may have modes of their own, which are given apart, and only where they were calculated and lie over 2% above the bands. The point group is that of the atoms within about 3 Å of the defect, to 0.05 Å. Modes that it makes degenerate are given as one, at their mean, since the cell's shape and its k-points can split them, and can lower the point group too. Wavenumbers are harmonic unless they're called anharmonic, and are for each element's commonest isotope. Whether a mode shows in infrared absorption or Raman scattering isn't calculated. A light atom's force constants and own wavenumbers are with every other atom held, along its three principal axes, and aren't lines of a spectrum. Its quartiles are those of the wavenumbers among which its kinetic energy along that axis is shared once all atoms move. Inside the host's bands these are rough, since they rest mostly on the perfect crystal's force constants, and are no sharp lines. A small v is a vacancy.", "structure_in_r²SCAN": {"shape": "One B lies on a 4-fold site of Ga, with 4 N at 1.63 to 1.70 Å. One Sn lies on a 4-fold site of Ga, with 4 N at 2.04 to 2.08 Å. Those two atoms are 3.17 Å apart.", "point_group": "C1", "atoms_Å": {"B#1": "0.000 0.000 0.000", "N#2": "-1.334 -0.754 -0.553", "N#3": "1.374 -0.734 -0.556", "N#4": "0.019 0.048 1.668", "N#5": "-0.059 1.589 -0.594", "Sn#6": "1.573 2.747 -0.023", "N#7": "1.591 2.797 -3.198"}, "largest_force_left_eV/Å": 0.006}, "electrons_in_r²SCAN": {"net_spin_μB": 0, "least_gap_within_one_spin_at_the_k_point_eV": 3.39, "energies_of_other_net_spins_above_it_unrelaxed_eV": {"2 μB": 3.36}}, "top_of_the_host's_phonon_bands_in_r²SCAN": "742 cm⁻¹, from the force constants of a perfect cell of 156 sites. Those lack the long-range field of the longest longitudinal optical waves, which may lie higher, or in a gap. Without that field a gap among the optical bands can also close, and a mode in it then isn't listed.", "local_modes": [{"r²SCAN_wavenumber_cm⁻¹": 777, "degeneracy": 1, "lies": "5% above the host's phonon bands, but so near them that the longest longitudinal optical waves, which the cell lacks, may reach it", "shares_of_its_kinetic_energy": {"B#1": 0.46, "N#4": 0.1, "N#5": 0.09, "N#3": 0.08, "N#2": 0.04}, "moves_for_a_longest_of_1": {"B#1": "0.87 0.40 0.29", "N#2": "-0.22 -0.10 -0.06", "N#3": "-0.20 -0.24 -0.20", "N#4": "-0.37 -0.16 0.05", "N#5": "-0.35 -0.01 -0.17", "N#7": "0.00 0.06 -0.04"}, "changes_of_bonds_with_those_moves": {"B#1–N#2": 1.24, "B#1–N#3": -0.44, "B#1–N#4": -0.27, "B#1–N#5": -0.19}, "direction_of_B#1's_move": "73° from the c axis", "isotopes_in_r²SCAN": [{"change": "¹⁰B in place of ¹¹B at B#1", "wavenumber_cm⁻¹": 796, "shift_cm⁻¹": 18.8}], "by_method_cm⁻¹": {"r²SCAN": 777, "HSE06": 794, "PBEsol": 769, "RPBE": 779}, "methods'_range_as_%_of_their_mean": 3.3}, {"r²SCAN_wavenumber_cm⁻¹": 760, "degeneracy": 1, "lies": "2% above the host's phonon bands, but so near them that the longest longitudinal optical waves, which the cell lacks, may reach it", "shares_of_its_kinetic_energy": {"B#1": 0.35, "N#2": 0.14, "N#5": 0.08, "N#3": 0.05, "N#4": 0.04}, "moves_for_a_longest_of_1": {"B#1": "-0.45 0.35 0.82", "N#2": "0.25 -0.17 -0.47", "N#3": "-0.06 -0.04 -0.34", "N#4": "0.26 -0.16 0.02", "N#5": "0.18 -0.12 -0.38", "N#7": "0.03 -0.04 0.02"}, "changes_of_bonds_with_those_moves": {"B#1–N#2": 0.11, "B#1–N#3": 0.89, "B#1–N#4": -0.8}, "direction_of_B#1's_move": "35° from the c axis", "isotopes_in_r²SCAN": [{"change": "¹⁰B in place of ¹¹B at B#1", "wavenumber_cm⁻¹": 775, "shift_cm⁻¹": 14.1}], "by_method_cm⁻¹": {"r²SCAN": 760, "HSE06": 774, "PBEsol": 746, "RPBE": 756}, "methods'_range_as_%_of_their_mean": 3.7}, {"r²SCAN_wavenumber_cm⁻¹": 756, "degeneracy": 1, "lies": "2% above the host's phonon bands, but so near them that the longest longitudinal optical waves, which the cell lacks, may reach it", "shares_of_its_kinetic_energy": {"B#1": 0.28, "N#2": 0.13, "N#4": 0.11, "N#3": 0.09, "N#5": 0.03}, "moves_for_a_longest_of_1": {"B#1": "0.23 -0.87 0.44", "N#2": "-0.09 0.53 -0.28", "N#3": "0.00 0.39 -0.33", "N#4": "-0.14 0.53 -0.04", "N#5": "-0.19 -0.20 -0.08", "N#7": "-0.09 -0.06 0.10"}, "changes_of_bonds_with_those_moves": {"B#1–N#2": -0.15, "B#1–N#3": -0.49, "B#1–N#4": -0.44, "B#1–N#5": 0.82}, "direction_of_B#1's_move": "64° from the c axis", "isotopes_in_r²SCAN": [{"change": "¹⁰B in place of ¹¹B at B#1", "wavenumber_cm⁻¹": 768, "shift_cm⁻¹": 11.4}], "by_method_cm⁻¹": {"r²SCAN": 756, "HSE06": 768, "PBEsol": 737, "RPBE": 747}, "methods'_range_as_%_of_their_mean": 4.1}, {"r²SCAN_wavenumber_cm⁻¹": 510, "degeneracy": 1, "lies": "in the gap between the host's phonon bands, from 342 to 538 cm⁻¹", "motion": "It mainly stretches N#5–B#1.", "shares_of_its_kinetic_energy": {"N#5": 0.38, "B#1": 0.22, "N#7": 0.1, "N#2": 0.06, "N#4": 0.04, "N#3": 0.03}, "moves_for_a_longest_of_1": {"B#1": "0.13 -0.73 0.42", "N#2": "0.31 -0.16 0.23", "N#3": "-0.09 0.14 0.22", "N#4": "0.10 -0.21 -0.20", "N#5": "-0.27 0.89 -0.37", "N#7": "0.05 0.00 -0.50"}, "changes_of_bonds_with_those_moves": {"B#1–N#2": -0.34, "B#1–N#3": -0.5, "B#1–N#4": -0.6, "B#1–N#5": 1.81}, "direction_of_B#1's_move": "60° from the c axis", "isotopes_in_r²SCAN": [{"change": "¹⁰B in place of ¹¹B at B#1", "wavenumber_cm⁻¹": 515, "shift_cm⁻¹": 5.2}, {"change": "¹⁵N in place of ¹⁴N at N#5", "wavenumber_cm⁻¹": 503, "shift_cm⁻¹": -6.7}]}, {"r²SCAN_wavenumber_cm⁻¹": 466, "degeneracy": 1, "lies": "in the gap between the host's phonon bands, from 342 to 538 cm⁻¹", "shares_of_its_kinetic_energy": {"B#1": 0.23, "N#2": 0.21, "N#3": 0.2, "N#4": 0.14, "N#5": 0.04}, "moves_for_a_longest_of_1": {"B#1": "-0.73 -0.68 -0.11", "N#2": "-0.72 -0.40 -0.21", "N#3": "-0.66 -0.49 -0.08", "N#4": "-0.51 -0.44 -0.20", "N#5": "-0.29 -0.26 -0.05", "Sn#6": "0.06 0.06 0.02"}, "changes_of_bonds_with_those_moves": {"B#1–N#2": -0.1, "B#1–N#5": 0.36}, "direction_of_B#1's_move": "84° from the c axis", "isotopes_in_r²SCAN": [{"change": "¹⁰B in place of ¹¹B at B#1", "wavenumber_cm⁻¹": 471, "shift_cm⁻¹": 4.6}]}, {"r²SCAN_wavenumber_cm⁻¹": 450, "degeneracy": 1, "lies": "in the gap between the host's phonon bands, from 342 to 538 cm⁻¹", "shares_of_its_kinetic_energy": {"B#1": 0.23, "N#3": 0.18, "N#5": 0.17, "N#2": 0.12, "N#4": 0.11}, "moves_for_a_longest_of_1": {"B#1": "-0.60 0.64 0.48", "N#2": "-0.41 0.40 0.32", "N#3": "-0.49 0.53 0.34", "N#4": "-0.33 0.35 0.39", "N#5": "-0.46 0.50 0.34", "N#7": "-0.02 -0.02 0.13"}, "changes_of_bonds_with_those_moves": {"B#1–N#3": 0.19}, "direction_of_B#1's_move": "62° from the c axis", "isotopes_in_r²SCAN": [{"change": "¹⁰B in place of ¹¹B at B#1", "wavenumber_cm⁻¹": 454, "shift_cm⁻¹": 4.3}]}, {"r²SCAN_wavenumber_cm⁻¹": 448, "degeneracy": 1, "lies": "in the gap between the host's phonon bands, from 342 to 538 cm⁻¹", "shares_of_its_kinetic_energy": {"B#1": 0.22, "N#5": 0.21, "N#4": 0.16, "N#3": 0.11, "N#2": 0.11}, "moves_for_a_longest_of_1": {"B#1": "-0.20 0.48 -0.86", "N#2": "-0.16 0.27 -0.54", "N#3": "-0.12 0.33 -0.54", "N#4": "-0.09 0.32 -0.70", "N#5": "-0.14 0.50 -0.69", "N#7": "0.03 0.02 -0.08"}, "changes_of_bonds_with_those_moves": {"B#1–N#4": 0.16}, "direction_of_B#1's_move": "31° from the c axis", "isotopes_in_r²SCAN": [{"change": "¹⁰B in place of ¹¹B at B#1", "wavenumber_cm⁻¹": 452, "shift_cm⁻¹": 4.1}]}], "light_atoms_in_r²SCAN": [{"atom": "B#1", "neighbours_Å": {"N#2": 1.629, "N#3": 1.654, "N#4": 1.669, "N#5": 1.697}, "principal_axes": [{"axis": "-0.89 -0.38 -0.24", "force_constant_eV/Å²": 17.6, "own_wavenumber_cm⁻¹": 660, "quartiles_cm⁻¹": [470, 650, 780]}, {"axis": "-0.41 0.48 0.77", "force_constant_eV/Å²": 15.6, "own_wavenumber_cm⁻¹": 620, "quartiles_cm⁻¹": [450, 610, 760]}, {"axis": "0.18 -0.79 0.59", "force_constant_eV/Å²": 14.2, "own_wavenumber_cm⁻¹": 592, "quartiles_cm⁻¹": [450, 510, 760]}]}], "bonds_by_method_Å": {"mean from B#1 to N#2, N#3 and N#4": {"r²SCAN": 1.651, "HSE06": 1.651, "PBEsol": 1.648, "RPBE": 1.641}}, "host_crystal": {"primitive_cell_Å": ["3.1839 0.0000 0.0000", "-1.5920 2.7574 0.0000", "0.0000 0.0000 5.1846"], "supercell_matrices": {"72 sites": [[-2, 1, 1], [2, -1, 1], [3, 3, 1]]}}, "run_times": ["r²SCAN relaxation, force constants and local modes, in VASP, in the small cell (72 atoms): 7,572 s on 16 vCPUs (Intel Xeon).", "HSE06 relaxation and displacements, in VASP, in the small cell (72 atoms): 3,177 s on 32 vCPUs (Intel Xeon).", "PBEsol relaxation and displacements, in VASP, in the small cell (72 atoms): 368 s on 16 vCPUs (AMD EPYC).", "RPBE relaxation and displacements, in VASP, in the small cell (72 atoms): 1,555 s on 16 vCPUs (Intel Xeon).", "r²SCAN single point at another spin, in VASP, in the small cell (72 atoms): 187 s on 16 vCPUs (Intel Xeon)."]}